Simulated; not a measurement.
{"formula": "BeSeO3", "space_group": "Pbca", "property": "effective masses", "method": {"name": "r²SCAN without spin–orbit coupling or phonons, as the bare bands' conductivity masses, averaged over each edge's carriers at 300 K", "program": "The DFT code and BoltzTraP2 26.3.1", "known_error": "We have no test on bands as narrow as its holes', whose masses depend strongly on the functional, and whose real carriers often hop as small polarons, while in our tests the electrons' masses of 12 semiconductors were 8% off HSE06's."}, "notes": ["A carrier's mass is the harmonic mean over directions.", "The distance to the next band is the least at one k-point, among the states within 0.1 eV of the edge.", "Coordinates of k are in the reciprocal axes of the conventional cell.", "The remaining notes are on the crystal's structure and ground state.", "The gap in r²SCAN is typically 20 to 30% too narrow, by our tests."], "values": {"electron_mass_mₑ": 2.7, "electron_masses_by_direction_mₑ": {"along c": 1.6, "along b": 2.7, "along a": 10}, "electron_density_of_states_mass_mₑ": 4.5, "effective_density_of_conduction_states_at_300_K_per_cm3": 2.4e+20, "conduction_bottom_at": "Γ", "distance_to_the_next_conduction_band_eV": 0.0, "hole_mass_mₑ": 3.3, "hole_masses_by_direction_mₑ": {"along a": 2.4, "along b": 4.0, "along c": 4.0}, "hole_density_of_states_mass_mₑ": 7.4, "effective_density_of_valence_states_at_300_K_per_cm3": 5.1e+20, "valence_top_at": "near k = (0.44, 0.42, 0)", "distance_to_the_next_valence_band_eV": 0.0}, "structure": {"cell": {"a": 6.825, "b": 6.922, "c": 10.215}, "sites": [["Be", "8c", 0.0888, 0.0808, 0.0862], ["Se", "8c", 0.0315, 0.1387, 0.3566], ["O", "8c", 0.0154, 0.7063, 0.3001], ["O", "8c", 0.02, 0.1373, 0.9353], ["O", "8c", 0.1827, 0.5427, 0.0964]], "relaxed_in": "r²SCAN", "starting_structure": "a guess, made by putting other elements into another crystal's structure, and relaxing or resizing it with learned potentials"}, "ground_state": {"method": "r²SCAN", "program": "dft", "energy_above_hull_meV_per_atom": 0, "magnetic_order": "none"}, "run_times": {"this_property": ["r²SCAN single point with band energies, 6 runs (40 atoms, 24 k-points): from 12 s (bands at 63 k-points) to 71 s (bands at 320 k-points) on 16 vCPUs, summing to 4.7 min.", "r²SCAN single point with band energies (40 atoms, 24 k-points, bands at 2 k-points): 32 s on 4 vCPUs (Intel Xeon).", "BoltzTraP2, band interpolation and Boltzmann transport (40 atoms, 13 bands, 474 irreducible k-points): 10 s on 4 vCPUs (Intel Xeon).", "Together these used 77 vCPU-minutes."]}}